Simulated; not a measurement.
{"formula": "La2MnGa10", "space_group": "I4/mmm", "property": "magnetocrystalline anisotropy and orbital moments", "method": {"name": "r²SCAN with spin–orbit coupling, in the projected form, by second variation, summed by tetrahedra", "program": "dft", "known_error": "On 20 ferromagnetic metals in our tests, given their measured structures and orders, it had the measured easy direction for 16 and the anisotropy constant within a factor of two for 10, but another order can reverse its sign. r²SCAN has no unique form for spins that can tilt. On 60 random magnets with small cells, in the DFT code but with smearing, older PAW data and coarser k-meshes, the spin–orbit part in its multicollinear form, which we trust less, differed from the projected form's by a median of 21%, and had the other sign for 6. In the projected form, second variation came within 10% of self-consistent runs for 56 of the 58 of those that had both."}, "notes": ["The anisotropy is for 0 K, and includes the dipolar energy. We haven't tested the orbital moments against measurements.", "An element's sites are numbered as they come in the structure.", "The remaining notes are on the crystal's structure and ground state.", "r²SCAN can give a metal moments that are too large, or that the real one lacks, and can choose the wrong order."], "caution": "The crystal's structure or ground state is in some doubt; see the notes after the results.", "values": {"anisotropy_constant_MJ_per_m3": -0.26, "anisotropy_energy_meV_per_magnetic_atom": -0.41, "easy_plane_at_right_angles_to": "c", "direction_is_clear_of_the_k_point_error": true, "spin_magnetisation_T": 0.13, "orbital_moments_μB": {"spins along c": {"La": -0.003, "Mn": 0.003}, "spins along a": {"La": -0.006, "Mn": 0.027}}}, "structure": {"cell": {"a": 4.342, "c": 26.897}, "sites": [["La", "4e", 0, 0, 0.1458], ["Mn", "2a", 0, 0, 0], ["Ga", "4d", 0, 0.5, 0.25], ["Ga", "4e", 0, 0, 0.3022], ["Ga", "4e", 0, 0, 0.3932], ["Ga", "8g", 0, 0.5, 0.052]], "relaxed_in": "r²SCAN", "starting_structure": "a guess, made by putting other elements into another crystal's structure, and relaxing or resizing it with learned potentials"}, "ground_state": {"method": "r²SCAN", "program": "dft", "energy_above_hull_meV_per_atom": 12, "magnetic_order": "ferromagnetic", "kind_of_order_is_decided_in_this_method": false}, "notes_on_the_results": {"notes": ["Spin–orbit coupling is added to the collinear state by second variation. In r²SCAN the spin moments within atomic spheres are La −0.06, Mn 3.09, Ga4 −0.04 μB.", "The spins lie in the plane at right angles to c. Along c they cost 0.41 meV per magnetic atom more, so K = −0.257 MJ/m³, to within about 0.016 from the k-points and how they are summed.", "In meV per magnetic atom, the energy along a less that along c is made of −0.364 from spin–orbit coupling in second variation with smearing, −0.008 from removing the smearing and −0.034 from the dipolar fields between the atoms (without a sample's shape). Half the change in each element's spin–orbit energy is La −0.063, Mn −0.257, Ga −0.044. That splits what two elements cause together equally between them, and would add up to the first part if second order were exact.", "Orbital moments are means over a site's atoms, projected on orthogonalised (Löwdin) atomic orbitals, in second variation, and positive where parallel to the atom's spin.", "The anisotropy field 2|K|/M would be 5.1 T, but no field, magnetic hardness or energy product is given as a value where μ₀M is under 0.2 T.", "The dipolar part is summed over the spin density of the run without spin–orbit coupling. It leaves out each atom's field on itself, taking an atom to be all the points that lie nearest to it. With touching spheres as the atoms, it would be −0.037 meV per magnetic atom, in place of −0.034.", "In its projected form, r²SCAN sees the spin density only along the direction that is being tested, so a tilt of the spins away from that direction has no exchange field.", "The finest k-mesh has 1,152 points. The directions' energies are summed on it by tetrahedra, which have no smearing but converge more slowly with the k-mesh. The density, the spin and orbital moments and the elements' shares have a Gaussian smearing of 0.1 eV. The PAW data and the cutoff, of 528 eV, are the defaults of the DFT code.", "The remaining notes are on the crystal's structure and ground state.", "The magnetic order is undecided, since the lowest states are too close to rank with confidence."]}, "run_times": {"this_property": ["r²SCAN single point (13 atoms, 144 k-points, spin-polarised): 27 s on 4 vCPUs (Intel Xeon).", "NumPy and SciPy, dipolar sum over the spin density: 11 s on 4 vCPUs (Intel Xeon).", "r²SCAN single point with force-theorem magnetic anisotropy, continued from the converged state (13 atoms, 144 k-points, 1,152-point k-mesh for the non-self-consistent bands, spin-polarised): 3.8 min on 4 vCPUs (Intel Xeon).", "Together these used 18 vCPU-minutes."]}}